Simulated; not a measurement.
{"material": "Pnma SnS(100) on F-43m HfPdSn(110)", "family": "junctions of semiconductors and insulators", "design": {"substrate": "HfPdSn", "film": "SnS", "fit": 1}, "method": "One abrupt interface between two stoichiometric slabs in vacuum, at 0 K, with the film strained to the substrate. Indices are on the axes of each space group's standard setting. Each crystal was relaxed beforehand in r²SCAN+rVV10 in VASP. The learned potential PET-MAD ranked its faces and endings, and with D3 chose the arrangement, and but for magnetic metals and some other magnets set the film's thinning and inner displacements and each slab's far face, which DFT holds as they are. r²SCAN+rVV10 in our DFT code (PAW, 480 eV, dipole correction) relaxed up to 6 Å on each side of the interface, and the same atoms of each slab alone, for up to three pairs of endings. The values are those of the pair with the highest work of separation less the cost of its two cuts, which is the potential's less what the bare slabs gain in DFT. Band edges are those of the unstrained bulk crystals in HSE06, plus any spin–orbit shift, lined up by the atoms' potentials in each slab's middle, and followed to the interface along any field there. The spin–orbit shifts of HfPdSn and SnS are from r²SCAN in VASP.", "check_against_measurements": {"summary": "The valence offsets were compared with published measurements on 103 pairs, whatever face was measured, and the conduction offsets on 40, many of them derived from measured gaps. They were 0.91 and 0.93 eV off (root mean square). Half of the valence offsets were within 0.38 eV, but 19 missed by over 1 eV, and the worst by 3.9 eV. Sorted afterwards, those with a face that is said to be made neutral by a partly filled plane, or with a warning of a field, did no better than predicting no change, and those with a gap of over 6 eV were about 1.2 eV off. The work and the dipole are unchecked. About a fifth of the library was added after this comparison: most of its magnets, ordered alloys and semimetals, every crystal of over 24 atoms, and those with Pr, Nd or a noble gas.", "properties": {"valence offset": {"bar": "missed, with a mean error in a change of 0.92 eV, against a bar of 0.35 and 1.76 for predicting no change", "least_change_taken_as_resolved": "0.95 eV"}, "conduction offset": {"bar": "missed, with a mean error in a change of 0.70 eV, against a bar of 0.35 and 1.42 for predicting no change", "least_change_taken_as_resolved": "0.95 eV"}}}, "known_limit": "Our DFT code often warns that a k-mesh, which is shifted off Γ, lacks the crystal's symmetry. For 107 bulk crystals with that warning, the HSE06 gaps were within 0.1 eV of VASP's. Its effect on the slabs is untested.", "warnings": ["Nothing tests how far the two crystals would react in time, or whether this interface could be grown. Other faces, endings or oxygen contents can give very different values."], "caution": "Some of these results are doubtful; see the notes after them.", "substrate": {"formula": "HfPdSn", "space_group": "F-43m", "lattice_lengths_A": [6.301, 6.301, 6.301], "face": "(110)", "cells_in_the_ending": 1, "outer_planes_before_relaxing": "HfPdSn, HfPdSn at 2.2 Å", "on_the_relaxed_bare_face": "each element's outermost atom lies at a depth of 0.0 Å for Sn, 0.3 Å for Pd and 0.3 Å for Hf", "hse06_gap_eV": 0.58, "r2scan_rvv10_gap_without_spin_orbit_coupling_eV": 0.48, "spin_orbit_coupling_included": true, "bare_ionisation_energy_eV": 4.67, "bare_electron_affinity_eV": 4.09}, "film": {"formula": "SnS", "space_group": "Pnma", "lattice_lengths_A": [11.164, 3.962, 4.426], "face": "(100)", "cells_in_the_ending": 1, "outer_planes_before_relaxing": "Sn, S at 0.3 Å, S at 2.6 Å, Sn at 2.9 Å", "on_the_relaxed_bare_face": "each element's outermost atom lies at a depth of 0.0 Å for Sn and 0.4 Å for S", "note": "The lattice lengths are the unstrained crystal's, and the bare levels the strained film's.", "hse06_gap_eV": 1.13, "r2scan_rvv10_gap_without_spin_orbit_coupling_eV": 1.05, "spin_orbit_coupling_included": true, "bare_ionisation_energy_eV": 4.65, "bare_electron_affinity_eV": 3.52}, "fit": "5 cells of SnS(100) on 3 of HfPdSn(110), with [001] along [1-10], in 84.2 Å² and 170 atoms; the film is strained by +0.7% and −4.6% in the plane and +1.5% along its normal", "values": {"valence_offset_eV": -0.33, "conduction_offset_eV": 0.22, "work_of_separation_J_per_m2": 1.37, "shortest_distance_across_A": 2.43, "interface_dipole_eV": -0.34, "alignment": "straddling (type I), with the lower conduction edge in HfPdSn and the higher valence edge in HfPdSn"}, "standard_errors": {}, "definitions": {"valence_offset_eV": "The film's valence edge less the substrate's.", "conduction_offset_eV": "The film's conduction edge less the substrate's.", "work_of_separation_J_per_m2": "The energy to part the interface into two relaxed slabs, with the film still strained.", "shortest_distance_across_A": "The shortest distance between an atom of the substrate and one of the film.", "interface_dipole_eV": "How far joining raises the film's levels against the substrate's, from where a common vacuum level puts them."}, "search": ["the learned potential PET-MAD, with D3's dispersion, relaxed 32 placings, and has a work of separation of 1.36 J/m² for this one", "HfPdSn ends, before relaxing and in one cell of its face, in HfPdSn, HfPdSn at 2.2 Å", "SnS ends, before relaxing and in one cell of its face, in Sn, S at 0.3 Å, S at 2.6 Å, Sn at 2.9 Å"], "other_endings": [], "bonding": "shortest distance across 2.43 Å (S–Hf, the film's atom first); contacts within 1.17 times their covalent radii and 0.7 Å of both atoms' shortest: S–Hf 3.6 per nm² at 2.43–2.62 Å, S–Sn 1.2 per nm² at 2.60 Å, Sn–Pd 4.7 per nm² at 2.66–3.03 Å, Sn–Sn 3.6 per nm² at 2.98–3.06 Å, Sn–Hf 1.2 per nm² at 3.09 Å", "structure": {"cell_A": [[4.456, 0.0, 0.0], [0.0, 18.903, 0.0], [0.0, 0.0, 56.0]], "symbols": "Hf Pd Sn Hf Pd Sn Hf Pd Sn Hf Pd Sn Hf Pd Sn Hf Pd Sn Hf Pd Sn Hf Pd Sn Hf Pd Sn Hf Pd Sn Hf Pd Sn Hf Pd Sn Hf Pd Sn Hf Pd Sn Hf Pd Sn Hf Pd Sn Hf Pd Sn Hf Pd Sn Hf Pd Sn Hf Pd Sn Hf Pd Sn Hf Pd Sn Hf Pd Sn Hf Pd Sn Hf Pd Sn Hf Pd Sn Hf Pd Sn Hf Pd Sn Hf Pd Sn Hf Pd Sn Sn S S Sn Sn S S Sn Sn S S Sn Sn S S Sn Sn S S Sn Sn S S Sn Sn S S Sn Sn S S Sn Sn S S Sn Sn S S Sn Sn S S Sn Sn S S Sn Sn S S Sn Sn S S Sn Sn S S Sn Sn S S Sn Sn S S Sn Sn S S Sn Sn S S Sn Sn S S Sn", "substrate_atoms": 90, "positions_from_the_learned_potential_A": [[2.23, 3.12, 6.83], [0.0, 1.55, 6.8], [2.23, 18.8, 6.52], [0.0, 0.0, 8.9], [2.23, 4.73, 8.98], [4.46, 3.16, 8.95], [2.23, 3.15, 11.18], [0.0, 1.58, 11.18], [2.23, 0.0, 11.18], [4.46, 0.0, 13.41], [2.23, 4.73, 13.41], [0.0, 3.15, 13.41], [2.23, 3.15, 15.63], [0.0, 1.58, 15.63], [2.23, 0.0, 15.63], [0.0, 0.0, 17.86], [2.23, 4.73, 17.86], [4.46, 3.15, 17.86], [2.23, 3.15, 20.09], [4.46, 1.58, 20.09], [2.23, 0.0, 20.09], [0.0, 18.89, 22.29], [2.23, 4.75, 22.3], [4.45, 3.17, 22.28], [2.23, 3.14, 24.44], [4.45, 1.56, 24.49], [2.23, 0.0, 24.51], [0.0, 0.01, 26.72], [2.22, 4.76, 26.61], [0.0, 3.27, 26.58], [2.23, 9.42, 6.83], [0.0, 7.85, 6.8], [2.23, 6.2, 6.52], [0.0, 6.3, 8.9], [2.23, 11.03, 8.98], [4.46, 9.46, 8.95], [2.23, 9.45, 11.18], [0.0, 7.88, 11.18], [2.23, 6.3, 11.18], [4.46, 6.3, 13.41], [2.23, 11.03, 13.41], [0.0, 9.45, 13.41], [2.23, 9.45, 15.63], [0.0, 7.88, 15.63], [2.23, 6.3, 15.63], [0.0, 6.3, 17.86], [2.23, 11.03, 17.86], [4.46, 9.45, 17.86], [2.23, 9.45, 20.09], [4.46, 7.88, 20.09], [2.23, 6.3, 20.09], [0.0, 6.32, 22.33], [2.23, 11.02, 22.34], [4.45, 9.45, 22.33], [2.23, 9.47, 24.61], [0.0, 7.89, 24.57], [2.23, 6.35, 24.55], [0.01, 6.31, 27.03], [2.23, 11.07, 26.81], [0.0, 9.41, 26.85], [2.23, 15.72, 6.83], [0.0, 14.16, 6.8], [2.23, 12.5, 6.52], [0.0, 12.6, 8.9], [2.23, 17.33, 8.98], [4.46, 15.76, 8.95], [2.23, 15.75, 11.18], [0.0, 14.18, 11.18], [2.23, 12.6, 11.18], [4.46, 12.6, 13.41], [2.23, 17.33, 13.41], [0.0, 15.75, 13.41], [2.23, 15.75, 15.63], [0.0, 14.18, 15.63], [2.23, 12.6, 15.63], [0.0, 12.6, 17.86], [2.23, 17.33, 17.86], [4.46, 15.75, 17.86], [2.23, 15.75, 20.09], [4.46, 14.18, 20.09], [2.23, 12.6, 20.09], [0.0, 12.58, 22.32], [2.23, 17.32, 22.3], [4.45, 15.74, 22.3], [2.23, 15.73, 24.51], [4.45, 14.15, 24.5], [2.23, 12.6, 24.61], [0.01, 12.69, 26.99], [2.22, 17.4, 26.75], [4.44, 15.76, 26.65], [1.41, 9.63, 49.48], [4.09, 7.74, 49.1], [1.85, 9.63, 46.9], [3.62, 7.74, 46.53], [0.18, 9.63, 43.8], [1.95, 7.74, 43.44], [4.18, 9.63, 41.2], [2.41, 7.74, 40.83], [1.33, 9.62, 38.14], [4.02, 7.73, 37.78], [1.79, 9.61, 35.53], [3.56, 7.73, 35.17], [0.31, 9.63, 32.55], [2.12, 7.71, 32.13], [4.37, 9.5, 30.02], [2.2, 7.99, 29.48], [1.41, 13.41, 49.48], [4.09, 11.52, 49.1], [1.85, 13.41, 46.9], [3.62, 11.52, 46.53], [0.18, 13.41, 43.8], [1.95, 11.52, 43.44], [4.18, 13.42, 41.2], [2.41, 11.52, 40.83], [1.33, 13.4, 38.14], [4.02, 11.51, 37.78], [1.79, 13.4, 35.53], [3.56, 11.51, 35.17], [0.52, 13.47, 32.73], [2.13, 11.49, 32.17], [4.42, 13.03, 29.44], [2.31, 11.45, 29.46], [1.41, 17.19, 49.48], [4.09, 15.3, 49.1], [1.85, 17.19, 46.9], [3.62, 15.3, 46.53], [0.18, 17.19, 43.8], [1.95, 15.31, 43.44], [4.18, 17.2, 41.2], [2.41, 15.3, 40.83], [1.33, 17.18, 38.14], [4.02, 15.29, 37.78], [1.79, 17.18, 35.53], [3.56, 15.29, 35.17], [0.4, 17.16, 32.53], [2.16, 15.29, 32.25], [0.02, 17.04, 29.98], [2.16, 15.18, 28.65], [1.41, 2.07, 49.48], [4.09, 0.18, 49.1], [1.85, 2.07, 46.9], [3.62, 0.18, 46.53], [0.18, 2.07, 43.8], [1.95, 0.18, 43.44], [4.18, 2.07, 41.2], [2.41, 0.18, 40.83], [1.33, 2.06, 38.14], [4.02, 0.17, 37.78], [1.79, 2.05, 35.53], [3.56, 0.17, 35.17], [0.56, 2.04, 32.89], [2.16, 0.21, 32.22], [0.01, 1.63, 28.53], [2.24, 18.46, 29.37], [1.41, 5.85, 49.48], [4.09, 3.96, 49.1], [1.85, 5.85, 46.9], [3.62, 3.96, 46.53], [0.18, 5.85, 43.8], [1.95, 3.96, 43.44], [4.18, 5.85, 41.2], [2.41, 3.96, 40.83], [1.33, 5.84, 38.14], [4.02, 3.95, 37.78], [1.79, 5.83, 35.53], [3.56, 3.95, 35.17], [0.46, 5.81, 32.69], [2.15, 3.96, 32.29], [4.41, 5.88, 29.54], [2.24, 4.23, 29.2]], "relaxed_positions_A": [[2.23, 3.12, 6.83], [0.0, 1.55, 6.8], [2.23, 18.8, 6.52], [0.0, 0.0, 8.9], [2.23, 4.73, 8.98], [4.46, 3.16, 8.95], [2.23, 3.15, 11.18], [0.0, 1.58, 11.18], [2.23, 0.0, 11.18], [4.46, 0.0, 13.41], [2.23, 4.73, 13.41], [0.0, 3.15, 13.41], [2.23, 3.15, 15.63], [0.0, 1.58, 15.63], [2.23, 0.0, 15.63], [0.0, 0.0, 17.86], [2.23, 4.73, 17.86], [4.46, 3.15, 17.86], [2.23, 3.15, 20.09], [4.46, 1.58, 20.09], [2.23, 0.0, 20.09], [-0.0, 18.9, 22.31], [2.24, 4.74, 22.3], [4.46, 3.16, 22.3], [2.24, 3.15, 24.49], [4.46, 1.58, 24.53], [2.22, 0.02, 24.52], [-0.03, 0.08, 26.8], [2.29, 4.78, 26.63], [0.05, 3.28, 26.61], [2.23, 9.42, 6.83], [0.0, 7.85, 6.8], [2.23, 6.2, 6.52], [0.0, 6.3, 8.9], [2.23, 11.03, 8.98], [4.46, 9.46, 8.95], [2.23, 9.45, 11.18], [0.0, 7.88, 11.18], [2.23, 6.3, 11.18], [4.46, 6.3, 13.41], [2.23, 11.03, 13.41], [0.0, 9.45, 13.41], [2.23, 9.45, 15.63], [0.0, 7.88, 15.63], [2.23, 6.3, 15.63], [0.0, 6.3, 17.86], [2.23, 11.03, 17.86], [4.46, 9.45, 17.86], [2.23, 9.45, 20.09], [4.46, 7.88, 20.09], [2.23, 6.3, 20.09], [0.01, 6.32, 22.33], [2.23, 11.03, 22.34], [4.46, 9.45, 22.33], [2.24, 9.48, 24.59], [0.03, 7.9, 24.56], [2.26, 6.36, 24.52], [0.08, 6.32, 26.97], [2.21, 11.08, 26.87], [0.0, 9.47, 26.77], [2.23, 15.72, 6.83], [0.0, 14.16, 6.8], [2.23, 12.5, 6.52], [0.0, 12.6, 8.9], [2.23, 17.33, 8.98], [4.46, 15.76, 8.95], [2.23, 15.75, 11.18], [0.0, 14.18, 11.18], [2.23, 12.6, 11.18], [4.46, 12.6, 13.41], [2.23, 17.33, 13.41], [0.0, 15.75, 13.41], [2.23, 15.75, 15.63], [0.0, 14.18, 15.63], [2.23, 12.6, 15.63], [0.0, 12.6, 17.86], [2.23, 17.33, 17.86], [4.46, 15.75, 17.86], [2.23, 15.75, 20.09], [4.46, 14.18, 20.09], [2.23, 12.6, 20.09], [0.0, 12.58, 22.34], [2.22, 17.33, 22.31], [4.45, 15.74, 22.31], [2.21, 15.73, 24.52], [4.45, 14.14, 24.52], [2.22, 12.6, 24.64], [0.0, 12.76, 27.05], [2.19, 17.46, 26.74], [4.42, 15.83, 26.61], [1.35, 9.57, 49.4], [4.03, 7.68, 49.02], [1.79, 9.57, 46.82], [3.56, 7.68, 46.46], [0.12, 9.56, 43.72], [1.89, 7.68, 43.36], [4.12, 9.57, 41.12], [2.35, 7.68, 40.76], [1.27, 9.56, 38.06], [3.96, 7.67, 37.7], [1.73, 9.55, 35.45], [3.5, 7.67, 35.09], [0.27, 9.48, 32.55], [2.02, 7.66, 32.08], [4.23, 9.51, 30.03], [2.59, 7.98, 28.69], [1.35, 13.35, 49.4], [4.03, 11.46, 49.02], [1.79, 13.35, 46.82], [3.56, 11.46, 46.46], [0.12, 13.34, 43.72], [1.89, 11.46, 43.36], [4.12, 13.35, 41.12], [2.35, 11.46, 40.76], [1.27, 13.34, 38.06], [3.96, 11.45, 37.7], [1.73, 13.33, 35.45], [3.5, 11.45, 35.09], [0.33, 13.42, 32.4], [1.99, 11.43, 31.99], [4.32, 13.12, 29.59], [2.48, 11.32, 29.5], [1.35, 17.13, 49.4], [4.03, 15.24, 49.02], [1.79, 17.13, 46.82], [3.56, 15.24, 46.46], [0.12, 17.13, 43.72], [1.89, 15.24, 43.36], [4.12, 17.13, 41.12], [2.35, 15.24, 40.76], [1.27, 17.12, 38.06], [3.96, 15.23, 37.7], [1.73, 17.11, 35.45], [3.5, 15.23, 35.09], [0.39, 17.12, 32.54], [2.07, 15.23, 32.21], [-0.1, 16.89, 30.02], [2.22, 14.92, 28.4], [1.35, 2.01, 49.4], [4.03, 0.12, 49.02], [1.79, 2.01, 46.82], [3.56, 0.12, 46.46], [0.12, 2.0, 43.72], [1.89, 0.12, 43.36], [4.12, 2.01, 41.12], [2.35, 0.11, 40.76], [1.27, 2.0, 38.06], [3.96, 0.1, 37.7], [1.73, 1.99, 35.45], [3.5, 0.11, 35.09], [0.49, 2.01, 32.69], [2.09, 0.19, 31.78], [-0.05, 1.66, 28.64], [2.12, 18.02, 29.35], [1.35, 5.79, 49.4], [4.03, 3.9, 49.02], [1.79, 5.79, 46.82], [3.56, 3.9, 46.46], [0.12, 5.78, 43.72], [1.89, 3.9, 43.36], [4.12, 5.79, 41.12], [2.35, 3.9, 40.76], [1.27, 5.78, 38.06], [3.96, 3.88, 37.7], [1.73, 5.77, 35.45], [3.5, 3.89, 35.09], [0.34, 5.84, 32.38], [2.06, 3.9, 32.1], [4.35, 5.79, 29.52], [2.38, 4.01, 29.23]], "largest_force_eV_per_A": 0.041}, "notes_on_the_results": {"warnings": ["Alone, the slab of HfPdSn has states deep in its gap, as a face that isn't fully reconstructed does. Its bare levels, the dipole and the work may therefore be far from a real surface's, and so may the line-up where the crystals hardly bond.", "The joined cell has next to no gap in r²SCAN, so the offsets depend on how the states there are filled.", "The joined cell has rearranged, moving an atom of S in SnS by 1.2 Å, and another search could end elsewhere.", "The crystals have begun to react or mix, and the values include that. These atoms have lost at least half of their shortest bonds to their own crystal, and are bonded to the other: 1 S of SnS (from Sn to Hf).", "The comparison with measurements had no search of the whole zone, and took every spin–orbit shift from r²SCAN, so it doesn't test how the edges of SnS are found here."]}, "run_times": ["structure search with the learned potential PET-MAD and D3 (170 atoms): 312 s on 16 vCPUs (AMD EPYC).", "r²SCAN+rVV10 potentials and edges of a bulk crystal in our DFT code, 2 runs (3 to 8 atoms): 8 to 12 s each on 16 vCPUs (Intel Xeon).", "HSE06 band edges of a bulk crystal in our DFT code, 2 runs (3 to 8 atoms): 8 to 20 s each on 16 vCPUs (AMD EPYC, Intel Xeon).", "r²SCAN+rVV10 relaxation of a slab in our DFT code, 3 runs (80 to 170 atoms): 122 to 3,339 s each on 16 vCPUs (AMD EPYC, Intel Xeon).", "r²SCAN+rVV10 single point of a slab in our DFT code (170 atoms): 354 s on 60 vCPUs (Intel Xeon).", "r²SCAN+rVV10 single point of a slab in our DFT code, 2 runs (80 to 90 atoms): 50 to 188 s each on 16 vCPUs (AMD EPYC).", "HSE06 band edges of HfPdSn, at listed points and over the zone, in our DFT code (3 atoms): 15 s on 16 vCPUs (AMD EPYC).", "HSE06 band edges of SnS, at listed points and over the zone, in our DFT code (8 atoms): 13 s on 16 vCPUs (AMD EPYC)."]}